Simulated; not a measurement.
{"formula": "K3Zn2PtO6", "space_group": "C2/m", "property": "band gap", "method": {"name": "HSE06, without phonons or spin–orbit coupling", "program": "dft", "known_error": "In our tests HSE06 and r²SCAN disagreed on which magnets are half-metals, as on Co₂MnSi and Co₂FeSi, and we have no test of one spin's gap against measurement."}, "notes": ["HSE06 exaggerates a metal's splitting of the spins, and can make a half-metal of one that really has no such gap, or no moments.", "The calculation keeps the crystal's symmetry, so it could miss a gap that needs orbitals or charges to order, or atoms to pair.", "Spin–orbit coupling, which is left out, can open a gap in a partly filled 4d or 5d shell.", "The remaining notes are on the crystal's structure and ground state.", "Without a U, r²SCAN can turn an insulating oxide or halide with moments into a metal.", "r²SCAN can give a metal moments that are too large, or that the real one lacks, and can choose the wrong order."], "caution": "The crystal's structure or ground state is in some doubt; see the notes after the results.", "structure": {"cell": {"a": 5.497, "b": 9.541, "c": 6.145, "beta": 107.21}, "sites": [["K", "2a", 0, 0, 0], ["K", "4g", 0, 0.3278, 0], ["Zn", "4h", 0, 0.1659, 0.5], ["Pt", "2d", 0, 0.5, 0.5], ["O", "4i", 0.2448, 0, 0.6788], ["O", "8j", 0.2169, 0.3428, 0.6746]], "relaxed_in": "r²SCAN", "starting_structure": "a guess, made by putting other elements into a known structure and scaling its cell"}, "values": {"band_gap_eV": 0.0, "gap_of_one_spin_eV": 4.34, "sizes_of_the_largest_moments_within_atomic_spheres_μB": {"Pt": 0.33, "O": 0.1}}, "ground_state": {"method": "r²SCAN", "program": "dft", "energy_above_hull_meV_per_atom": 46, "band_gap_eV": 0.0, "band_gap_with_spin_orbit_eV": 0.0, "magnetic_order": "ferromagnetic", "kind_of_order_is_decided_in_this_method": false}, "notes_on_the_results": {"notes": ["It is a half-metal in HSE06: the majority spin has a gap of 4.34 eV, with the Fermi level about 0.4 eV above the gap's lower edge.", "In r²SCAN it is a half-metal too.", "The remaining notes are on the crystal's structure and ground state.", "The magnetic order is undecided, since the lowest states are too close to rank with confidence.", "The ground state's Fermi level lies about 0.3 eV below a gap of about 2.6 eV, with 1 hole between them for every 12 atoms.", "Spin–orbit coupling takes the ground state's density of states at the Fermi level from 0.43 to 0.55 per eV per atom."]}, "run_times": {"this_property": ["HSE06 single point with band energies (12 atoms, 100 k-points, bands at 15 k-points, spin-polarised): 1.7 min on 16 vCPUs (Intel Xeon).", "PBEsol+U single point (12 atoms, 3×3×3 k-mesh, spin-polarised): 12 s on 4 vCPUs (Intel Xeon).", "HSE06 single point (12 atoms, 100 k-points, spin-polarised): 62 s on 16 vCPUs (Intel Xeon).", "Together these used 45 vCPU-minutes."]}}